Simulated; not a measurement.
{"series": "Thermal ALD from MoO2Br2 and SiH2I2", "what_changes": "the film or its face", "about": "These values are gathered from the members' own records, and the series may have further members that aren't given here. A pair of members is compared in the methods that have both. The methods disagree on it if two put it in opposite orders, each by more than any stated margin, and it's otherwise too close to tell if one is within that margin. Signs are counted likewise. A percentage is null where the mean size is within the margin. Agreement between methods doesn't show that they're right.", "quantities": [{"quantity": "the width of the film's window of self-limited growth up to 400 °C, in K (25 for each temperature in it)", "methods_and_checks": ["Our own mean-field simulations of thermal ALD on one face of the film, every 25 °C from 50 to 650 °C, with rate constants from plane-wave DFT: rev-vdW-DF2's structures and vibrations, and each functional's single points. Doses are 10 Pa of the precursor for 2 s and 100 Pa of each co-reactant for 10 s. optB88-vdW is close kin to rev-vdW-DF2, and RPBE has no dispersion, which can give a molecule a false barrier to landing. The model has only the film's own surface and buries free carbon only where a quantity says so, so it can miss the decomposition that ends a real window. It assumes that by-products never return, so that an uphill cycle can run, that a dose of Si or B limits itself, and that just one layer of a compound film can react in a cycle, and mixes freely. It also assumes that H and a co-reactant's own species don't crowd the precursor's, though in DFT's layers they do. Many windows rest on that, so a note gives rev-vdW-DF2's value with shared crowding where it differs. Each cycle has its own list of steps, whose choice can change a carbon-bearing precursor's growth hundreds of times, and decide whether there is any. A full layer can jam, since a step's products need their whole size in it, which can give a false lack of growth. Growth can be very sensitive to those sizes: making one residue 7% smaller cut one cycle's a hundredfold, and giving fragments that differ only in H their own sizes, in place of one, moved some onsets by over 200 K, in several functionals alike. Growth counts as the film's where it's near its composition, the precursor doesn't go on depositing with its residues, and no one foreign solid stays favoured, with over one atom a nm² of its foreign elements on the face, through all the doses (in unlimited growth, the precursor's) of the last cycle, or of most of the last ones where they swing. One usually is after some dose, so a real film may be impure. Growth doesn't count as self-limited where a longer dose of the precursor, or of a co-reactant with Al or Zn, was found to raise the deposit steeply, to several layers. All four functionals put every checked deposition from a halide, a carbonyl or RuO4 too far uphill, by about half of its enthalpy's mean size, so a lack of growth, or etching, may be false even where they agree. This model missed our pass mark against published processes (70% of each outcome right, and temperatures within 50 K, better than guessing their median and 75% in order). So did an earlier version, whose cases guided its changes. It ran at its own doses, on flat faces, and is fitted to no case, but wasn't built blind to any. Growth counted, self-limited or not, at any temperature that the paper tried, unless one foreign solid stayed favoured. The figures are rev-vdW-DF2's. Its new cases are too few for a pass. Of 6 processes that grew the metal, it grew it in 3, but all of those are just old cases with one more dose. In 6 that grew an oxide or a nitride, it grew no metal, but nothing else either. For 7 precursors, its temperatures of decomposition were a mean 219 K from the published ones (42% of the absolute temperature; +162 K with its sign), or 120 K (23%; +40 K) if their carbon can become graphite, against 85 K for guessing their median. Many of the published ones are only upper bounds, and one is disputed. On the old cases, which are no test of the changes, it grew the metal in 19 of the 24 that did (RPBE in 4, and rev-vdW-DF2 in 2 if every adsorbate crowds every other), and wrongly in 3 of the 11 that didn't. It was off by 78 K (16%; +58 K) in 18 lowest reported temperatures of growth, against 47 K for guessing, and by 267 K (50%; +255 K) in 8 of decomposition, or 126 K (24%; +37 K) with graphite, against 86 K. Temperatures outside 50 to 650 °C count as those ends, and without graphite 9 of the 15 precursors didn't decompose below 650 °C. Most of the processes that grew the metal burn the ligands of Ru, Rh or Ir, and none confirms the model's growth from a chloride, or of a silicide or an aluminide. The model also missed our pass mark on published processes for Co, Cu, Ni, Pt, W and four nitrides, with no silicide or aluminide among them. They were listed beforehand, but the model was then changed after runs on closely related cycles, and a few weren't calculated. In rev-vdW-DF2 it grew the metal in 13 of 15 that did (7 if every adsorbate crowds every other, and 4 in RPBE), though two of those were only a Cu precursor's own decomposition. The count stayed at 13 until more of nitrogen's steps were added, which made it 14, but that came after these results had been seen, so the gain is no test. It grew the metal in just 2 of 12 more that had been set aside as poorer tests. It grew a conducting nitride in 2 of 10 that did, and only from 450 °C. Of 28 that gave an oxide, another nitride or nothing, it wrongly grew the conductor in 11 (4 with that crowding), and nothing in 14. With O₂ or O₃ as the only co-reactant, all 12 processes of Co, Cu, Ni and W really gave oxides, but it gave the metal in 7. It was off by a mean 122 K (23% of the absolute temperature; +89 K with its sign) in 11 lowest reported temperatures of growth, most of all on the nitrides, against 79 K for guessing their median. In 11 temperatures of decomposition, many only bounds and none on Cu or Ni, it was off by 264 K (51%; +264 K), or 135 K (26%; +84 K) with graphite, against 66 K. Those figures count as 650 °C the 2 that didn't grow below that, and the 7 that didn't decompose (1 with graphite)."], "members": [{"member": "Mo₃Si(110)", "note": "MoO2I2 or SiO leaves as fast as its vapour pressure in the model allows at 550 to 650 °C in rev-vdW-DF2; 100 and 550 to 650 °C in optB88-vdW; 425 to 550 °C in RPBE. That rate is an upper bound, and the pressure can be several powers of ten off, so any etching, onset or end of growth there is unsure. Near or below the simulated amounts of O*, DFT's layers rebuild the face or react, so their saturation is unsure, and a real face may go on reacting.", "rev-vdW-DF2": 0.0, "r²SCAN+rVV10": 0.0, "optB88-vdW": 0.0, "RPBE": 0.0}, {"member": "Mo₅Si₃(110)", "note": "MoOBr2 or SiO leaves as fast as its vapour pressure in the model allows at 550 to 650 °C in rev-vdW-DF2; 375 °C in r²SCAN+rVV10; 550 to 650 °C in optB88-vdW; 425 to 550 °C in RPBE. That rate is an upper bound, and the pressure can be several powers of ten off, so any etching, onset or end of growth there is unsure. Near or below the simulated amounts of O*, DFT's layers rebuild the face or react, so their saturation is unsure, and a real face may go on reacting.", "rev-vdW-DF2": 0.0, "r²SCAN+rVV10": 0.0, "optB88-vdW": 0.0, "RPBE": 0.0}, {"member": "hexagonal MoSi₂(10-11)", "note": "MoOBr3 or SiO leaves as fast as its vapour pressure in the model allows at 550 to 650 °C in rev-vdW-DF2; 75 and 550 to 650 °C in optB88-vdW. That rate is an upper bound, and the pressure can be several powers of ten off, so any etching, onset or end of growth there is unsure. Near or below the simulated amounts of I* and O*, DFT's layers rebuild the face or react, so their saturation is unsure, and a real face may go on reacting.", "rev-vdW-DF2": 0.0, "r²SCAN+rVV10": 0.0, "optB88-vdW": 0.0, "RPBE": 0.0}, {"member": "tetragonal MoSi₂(110)", "note": "MoO2Br or SiO leaves as fast as its vapour pressure in the model allows at 550 to 650 °C in rev-vdW-DF2; 500 and 550 to 650 °C in optB88-vdW; 425 to 550 °C in RPBE. That rate is an upper bound, and the pressure can be several powers of ten off, so any etching, onset or end of growth there is unsure.", "rev-vdW-DF2": 0.0, "r²SCAN+rVV10": 0.0, "optB88-vdW": 0.0, "RPBE": 0.0}, {"member": "tetragonal MoSi₂(112)", "note": "SiO leaves as fast as its vapour pressure in the model allows at 550 to 650 °C in rev-vdW-DF2; 550 to 650 °C in optB88-vdW; 425 to 450 °C in RPBE. That rate is an upper bound, and the pressure can be several powers of ten off, so any etching, onset or end of growth there is unsure. Near or below the simulated amounts of O*, DFT's layers rebuild the face or react, so their saturation is unsure, and a real face may go on reacting.", "rev-vdW-DF2": 0.0, "r²SCAN+rVV10": 0.0, "optB88-vdW": 0.0, "RPBE": 0.0}], "agreement": {"margin": 25.0, "all methods but RPBE": {"on_each_member's_sign": {"agree": 0, "disagree": 0, "too_close_to_tell": 5}, "on_each_pair's_order": {"agree": 0, "disagree": 0, "too_close_to_tell": 10}}, "all methods": {"on_each_member's_sign": {"agree": 0, "disagree": 0, "too_close_to_tell": 5}, "on_each_pair's_order": {"agree": 0, "disagree": 0, "too_close_to_tell": 10}}, "r²SCAN+rVV10 against rev-vdW-DF2": {"on_each_member's_sign": {"agree": 0, "disagree": 0, "too_close_to_tell": 5}, "on_each_pair's_order": {"agree": 0, "disagree": 0, "too_close_to_tell": 10}, "mean_difference": 0.0, "mean_absolute_difference_as_percent_of_the_mean_size": null, "mean_absolute_difference_in_changes_between_members_as_percent_of_their_mean_size": null}, "optB88-vdW against rev-vdW-DF2": {"on_each_member's_sign": {"agree": 0, "disagree": 0, "too_close_to_tell": 5}, "on_each_pair's_order": {"agree": 0, "disagree": 0, "too_close_to_tell": 10}, "mean_difference": 0.0, "mean_absolute_difference_as_percent_of_the_mean_size": null, "mean_absolute_difference_in_changes_between_members_as_percent_of_their_mean_size": null}, "RPBE against rev-vdW-DF2": {"on_each_member's_sign": {"agree": 0, "disagree": 0, "too_close_to_tell": 5}, "on_each_pair's_order": {"agree": 0, "disagree": 0, "too_close_to_tell": 10}, "mean_difference": 0.0, "mean_absolute_difference_as_percent_of_the_mean_size": null, "mean_absolute_difference_in_changes_between_members_as_percent_of_their_mean_size": null}}}]}